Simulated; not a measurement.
{"material": "R-3 Pd₂₀Te₇(10-11) on Cmcm Ta₃N₅(001)", "family": "metals on semiconductors and insulators", "design": {"substrate": "Ta3N5", "film": "Pd20Te7", "fit": 1}, "method": "One abrupt interface between two stoichiometric slabs in vacuum, at 0 K, with the film strained to the substrate. Indices are on the axes of each space group's standard setting. Each crystal was relaxed beforehand in r²SCAN+rVV10 in VASP. The learned potential PET-MAD ranked its faces and endings, and with D3 chose the arrangement, and but for magnetic metals and some other magnets set the film's thinning and inner displacements and each slab's far face, which DFT holds as they are. r²SCAN+rVV10 in our DFT code (PAW, 480 eV, dipole correction) relaxed up to 6 Å on each side of the interface, and the same atoms of each slab alone, for up to three pairs of endings. The values are those of the pair with the highest work of separation less the cost of its two cuts, which is the potential's less what the bare slabs gain in DFT. Band edges are those of the unstrained bulk crystals in HSE06, plus any spin–orbit shift from r²SCAN in VASP, lined up by the atoms' potentials in each slab's middle, and followed to the interface along any field there.", "check_against_measurements": {"summary": "The barriers were compared with published measurements on 249 pairs, whatever face was measured and with a pair's two barriers related by its measured gap, and were 0.45 eV off for electrons and 0.53 for holes (root mean square), with the largest misses on wide gaps. Their differences between two substrates under one metal beat predicting none, though for electrons only narrowly without the gaps of over 5 eV, but those between two metals on one substrate didn't: they were 0.44 eV off against 0.38, though 70% of those measured at 0.2 eV or more had the right sign. The works were compared with those of 62 pairs, mostly from liquid drops on ceramics or glass and then raised by 28% (the median by which the solid metals' calculated surface energies exceed their liquids' measured surface tensions), and were 0.76 J/m² too high on average, most of all on nitrides, SiC and diamond, and their differences were worse than predicting none (1.04 against 0.54 J/m²). The dipole is unchecked. Where two metals' barriers were calculated to differ by 0.65 eV or more, the measured difference was typically a third of that, so a ranking of metals is the calculation's, and may not hold in real contacts. The 25 electron barriers that were calculated at 0.6 eV or less, with 1.5 eV or more for holes, were 0.5 eV too low on average. About a fifth of the library was added after this comparison: most of its magnets, ordered alloys and semimetals, every crystal of over 24 atoms, and those with Pr, Nd or a noble gas. Eleven electron barriers with those metals, seven of them Cr's, were then 0.77 eV off, or 0.43 without Cr on BN, which was 2.2 eV too low. Three more were stopped unfinished.", "properties": {"electron barrier": {"bar": "missed, with an error in a change of substrate of 0.63 eV, against a bar of 0.40 and 1.31 for predicting no change", "least_change_taken_as_resolved": "0.65 eV"}, "hole barrier": {"bar": "missed, with an error in a change of substrate of 0.80 eV, against a bar of 0.40 and 1.71 for predicting no change", "least_change_taken_as_resolved": "0.8 eV"}}, "failed": {"a barrier's change between two metals on one substrate": "an error of 0.44 eV, against a bar of 0.40 and 0.38 for predicting no change", "work of separation": "an error in a change of 1.04 J/m², against a bar of 0.45 and 0.54 for predicting no change"}}, "known_limit": "Against measurements of liquid metals on crystals with a gap, this method's works of separation did worse than predicting no change. They are those of ideal, clean faces, and can be many times the measured ones, above all on diamond, SiC and nitrides. Our DFT code often warns that a k-mesh, which is shifted off Γ, lacks the crystal's symmetry. For 107 bulk crystals with that warning, the HSE06 gaps were within 0.1 eV of VASP's. Its effect on the slabs is untested.", "warnings": ["Only those faces of Pd₂₀Te₇ that have small cells were tried, so it may have one of lower energy.", "Nothing tests how far the two crystals would react in time, or whether this interface could be grown. Other faces, endings or oxygen contents can give very different values."], "caution": "Some of these results are doubtful; see the notes after them.", "substrate": {"formula": "Ta3N5", "space_group": "Cmcm", "lattice_lengths_A": [3.874, 10.24, 10.272], "face": "(001)", "cells_in_the_ending": 1, "outer_planes_before_relaxing": "TaN, N at 0.6 Å, TaN at 2.0 Å", "on_the_relaxed_bare_face": "each element's outermost atom lies at a depth of 0.0 Å for N and 0.2 Å for Ta", "hse06_gap_eV": 2.24, "r2scan_rvv10_gap_without_spin_orbit_coupling_eV": 1.58, "spin_orbit_coupling_included": true, "bare_ionisation_energy_eV": 5.39, "bare_electron_affinity_eV": 3.15}, "film": {"formula": "Pd20Te7", "space_group": "R-3", "lattice_lengths_A": [11.879, 11.879, 11.262], "face": "(10-11)", "cells_in_the_ending": 1, "outer_planes_before_relaxing": "Pd₂, Pd₂Te at 0.6 Å, Pd at 0.8 Å, Pd at 1.2 Å", "on_the_relaxed_bare_face": "each element's outermost atom lies at a depth of 0.0 Å for Te and 0.6 Å for Pd", "note": "The lattice lengths are the unstrained crystal's, and the bare levels the strained film's.", "bare_work_function_eV": 4.86}, "fit": "1 cell of Pd₂₀Te₇(10-11) on 3 of Ta₃N₅(001), with [1-10-1] along [310], in 59.5 Å² and 174 atoms; the film is strained by +0.7% and −2.2% in the plane and +1.2% along its normal", "values": {"electron_barrier_eV": 0.8, "hole_barrier_eV": 1.43, "work_of_separation_J_per_m2": 1.77, "shortest_distance_across_A": 2.11, "interface_dipole_eV": 0.91}, "standard_errors": {}, "definitions": {"electron_barrier_eV": "The substrate's conduction edge less the Fermi level.", "hole_barrier_eV": "The Fermi level less the substrate's valence edge.", "work_of_separation_J_per_m2": "The energy to part the interface into two relaxed slabs, with the film still strained.", "shortest_distance_across_A": "The shortest distance between an atom of the substrate and one of the film.", "interface_dipole_eV": "How far joining raises the film's levels against the substrate's, from where a common vacuum level puts them."}, "search": ["the learned potential PET-MAD, with D3's dispersion, relaxed 48 placings of 3 pairs of endings, and has a work of separation of 1.84 J/m² for this one", "Ta₃N₅ ends, before relaxing and in one cell of its face, in TaN, N at 0.6 Å, TaN at 2.0 Å", "Pd₂₀Te₇ ends, before relaxing and in one cell of its face, in Pd₂, Pd₂Te at 0.6 Å, Pd at 0.8 Å, Pd at 1.2 Å"], "other_endings": ["in the same DFT with Pd₂₀Te₇ ending in Pd₄Te, PdTe at 1.1 Å, Pd₂ at 1.8 Å, Pd₂Te at 2.4 Å, which ranks 0.12 J/m² behind: electron barrier 0.77 eV, hole barrier 1.46 eV, dipole +0.89 eV and work of separation 1.67 J/m², with a bare work function of 4.82 eV for Pd₂₀Te₇ and Pd–N nearest across (its joined cell's furthest atom, of Pd, moved 1.54 Å; less sure, for a rearranged joined cell)", "in the same DFT with Pd₂₀Te₇ ending in PdTe, Pd₄Te at 1.1 Å, PdTe at 2.1 Å, Pd₂ at 2.8 Å, which ranks 0.44 J/m² behind: electron barrier 0.87 eV, hole barrier 1.36 eV, dipole +0.85 eV and work of separation 1.34 J/m², with a bare work function of 4.88 eV for Pd₂₀Te₇ and Pd–N nearest across (its joined cell's furthest atom, of Pd, moved 1.17 Å)"], "bonding": "shortest distance across 2.11 Å (Pd–N, the film's atom first); contacts within 1.17 times their covalent radii and 0.7 Å of both atoms' shortest: Pd–N 10.1 per nm² at 2.11–2.29 Å, Pd–Ta 8.4 per nm² at 2.72–2.86 Å, Te–Ta 1.7 per nm² at 3.16 Å", "structure": {"cell_A": [[5.811, 5.12, 0.0], [-5.811, 5.12, 0.0], [0.0, 0.0, 53.76]], "symbols": "Ta N N Ta N N N Ta Ta N N Ta N N N Ta Ta N N Ta N N N Ta Ta N N Ta N N N Ta Ta N N Ta N N N Ta Ta N N Ta N N N Ta Ta N N Ta N N N Ta Ta N N Ta N N N Ta Ta N N Ta N N N Ta Ta N N Ta N N N Ta Ta N N Ta N N N Ta Ta N N Ta N N N Ta Ta N N Ta N N N Ta Ta N N Ta N N N Ta Ta N N Ta N N N Ta Pd Te Pd Pd Te Pd Pd Te Pd Pd Pd Te Pd Pd Pd Pd Te Pd Pd Te Pd Pd Pd Pd Te Pd Pd Pd Te Pd Pd Te Pd Pd Te Pd Pd Pd Te Pd Pd Pd Pd Te Pd Pd Te Pd Pd Pd Pd Te Pd Pd", "substrate_atoms": 120, "positions_from_the_learned_potential_A": [[1.93, 6.58, 6.98], [-0.0, 7.14, 6.71], [-0.0, 9.94, 7.43], [-0.0, 8.36, 8.54], [1.94, 7.63, 8.65], [0.0, 9.78, 10.04], [-0.0, 7.11, 10.45], [1.94, 6.5, 10.65], [0.0, 8.87, 11.86], [1.94, 8.28, 12.0], [1.94, 5.6, 12.47], [1.94, 7.14, 13.81], [-0.0, 7.81, 13.81], [1.94, 5.6, 15.15], [1.94, 8.28, 15.62], [0.0, 8.87, 15.76], [1.94, 6.49, 16.99], [0.0, 7.08, 17.13], [-0.0, 9.76, 17.6], [-0.0, 8.22, 18.95], [1.94, 7.55, 18.95], [-0.0, 9.76, 20.29], [0.0, 7.08, 20.76], [1.94, 6.49, 20.9], [0.0, 8.87, 22.13], [1.94, 8.28, 22.27], [1.94, 5.6, 22.74], [1.94, 7.14, 24.08], [-0.0, 7.81, 24.08], [1.94, 5.6, 25.43], [1.94, 8.28, 25.89], [0.0, 8.87, 26.03], [1.96, 6.48, 27.25], [0.0, 7.1, 27.42], [0.03, 9.78, 27.85], [0.01, 8.26, 29.23], [1.94, 7.58, 29.23], [-0.16, 9.86, 30.42], [0.04, 7.22, 31.11], [1.93, 6.49, 30.99], [-1.94, 6.58, 6.98], [1.93, 2.02, 6.71], [1.94, 4.82, 7.43], [1.94, 3.24, 8.54], [-1.94, 7.63, 8.65], [1.94, 4.66, 10.04], [1.94, 1.99, 10.45], [-1.93, 6.5, 10.65], [1.94, 3.75, 11.86], [-1.94, 8.28, 12.0], [-1.94, 5.6, 12.47], [-1.94, 7.14, 13.81], [1.94, 2.69, 13.81], [-1.94, 5.6, 15.15], [-1.94, 8.28, 15.62], [1.94, 3.75, 15.76], [-1.94, 6.49, 16.99], [1.94, 1.96, 17.13], [1.94, 4.64, 17.6], [1.94, 3.1, 18.95], [-1.94, 7.55, 18.95], [1.94, 4.64, 20.29], [1.94, 1.96, 20.76], [-1.94, 6.49, 20.9], [1.94, 3.75, 22.13], [-1.94, 8.28, 22.27], [-1.94, 5.6, 22.74], [-1.94, 7.14, 24.08], [1.94, 2.69, 24.08], [-1.94, 5.6, 25.43], [-1.94, 8.28, 25.89], [1.94, 3.75, 26.03], [-1.94, 6.5, 27.25], [1.93, 1.98, 27.43], [1.95, 4.65, 27.86], [1.95, 3.12, 29.3], [-1.91, 7.54, 29.24], [1.91, 4.7, 30.48], [1.94, 1.87, 30.94], [-1.88, 6.54, 31.05], [-0.0, 1.46, 6.98], [-1.94, 2.02, 6.71], [-1.94, 4.82, 7.43], [-1.94, 3.24, 8.54], [-0.0, 2.51, 8.65], [-1.94, 4.66, 10.04], [-1.94, 1.99, 10.45], [0.0, 1.38, 10.65], [-1.94, 3.75, 11.86], [-0.0, 3.16, 12.0], [0.0, 0.48, 12.47], [0.0, 2.02, 13.81], [-1.94, 2.69, 13.81], [0.0, 0.48, 15.15], [-0.0, 3.16, 15.62], [-1.94, 3.75, 15.76], [-0.0, 1.37, 16.99], [-1.94, 1.96, 17.13], [-1.94, 4.64, 17.6], [-1.94, 3.1, 18.95], [0.0, 2.43, 18.95], [-1.94, 4.64, 20.29], [-1.94, 1.96, 20.76], [-0.0, 1.37, 20.9], [-1.94, 3.75, 22.13], [-0.0, 3.16, 22.27], [0.0, 0.48, 22.74], [0.0, 2.02, 24.08], [-1.94, 2.69, 24.08], [0.0, 0.48, 25.43], [-0.0, 3.16, 25.89], [-1.94, 3.75, 26.03], [-0.01, 1.38, 27.25], [-1.93, 1.98, 27.43], [-1.96, 4.66, 27.88], [-1.94, 3.22, 29.34], [-0.03, 2.47, 29.24], [-1.78, 4.74, 30.61], [-1.98, 1.98, 31.05], [-0.07, 1.38, 30.96], [0.85, 0.8, 46.47], [4.25, 5.15, 47.05], [0.15, 8.39, 46.03], [2.11, 6.33, 45.98], [-3.02, 4.07, 46.28], [-2.4, 6.73, 45.88], [-0.33, 4.99, 45.87], [1.3, 3.1, 45.28], [-1.27, 2.29, 45.13], [-5.5, 5.38, 43.88], [3.68, 4.25, 44.61], [-0.55, 7.03, 43.98], [1.3, 5.22, 43.45], [1.98, 8.06, 43.78], [-1.75, 4.73, 43.47], [-3.15, 7.21, 43.14], [3.78, 6.26, 42.68], [0.08, 2.81, 42.61], [-0.29, 8.56, 41.9], [-3.89, 5.05, 41.9], [2.86, 4.1, 41.36], [1.64, 6.72, 40.98], [-2.09, 3.46, 40.86], [-1.57, 6.27, 40.87], [0.37, 4.42, 40.55], [1.51, 1.86, 40.16], [4.65, 5.96, 40.08], [1.09, 9.26, 39.56], [-1.4, 8.41, 39.34], [0.23, 6.47, 38.52], [2.23, 4.51, 38.52], [2.87, 7.31, 38.43], [-2.3, 5.0, 38.35], [-0.3, 3.04, 38.34], [-4.5, 6.19, 37.56], [4.62, 5.47, 37.27], [1.13, 8.71, 36.81], [-1.63, 7.76, 36.76], [-0.52, 5.34, 36.26], [1.43, 3.24, 36.04], [2.07, 6.09, 36.11], [-1.53, 2.86, 35.74], [-3.01, 5.57, 35.42], [3.6, 4.34, 34.81], [0.08, 0.36, 34.8], [-1.47, 7.16, 33.77], [1.76, 8.37, 34.29], [-4.01, 6.41, 32.97], [0.91, 5.89, 33.59], [3.8, 6.61, 33.2], [-2.12, 4.43, 32.91], [0.13, 3.21, 33.62], [0.19, 9.03, 32.36], [2.72, 4.1, 32.43]], "relaxed_positions_A": [[1.93, 6.58, 6.98], [-0.0, 7.14, 6.71], [-0.0, 9.94, 7.43], [-0.0, 8.36, 8.54], [1.94, 7.63, 8.65], [0.0, 9.78, 10.04], [-0.0, 7.11, 10.45], [1.94, 6.5, 10.65], [0.0, 8.87, 11.86], [1.94, 8.28, 12.0], [1.94, 5.6, 12.47], [1.94, 7.14, 13.81], [0.0, 7.81, 13.81], [1.94, 5.6, 15.15], [1.94, 8.28, 15.62], [0.0, 8.87, 15.76], [1.94, 6.49, 16.99], [0.0, 7.08, 17.13], [0.0, 9.76, 17.6], [0.0, 8.22, 18.95], [1.94, 7.55, 18.95], [0.0, 9.76, 20.29], [0.0, 7.08, 20.76], [1.94, 6.49, 20.9], [0.0, 8.87, 22.13], [1.94, 8.28, 22.27], [1.94, 5.6, 22.74], [1.94, 7.14, 24.08], [0.0, 7.81, 24.08], [1.94, 5.6, 25.43], [1.94, 8.28, 25.89], [0.0, 8.87, 26.03], [1.95, 6.49, 27.25], [0.0, 7.1, 27.41], [0.03, 9.77, 27.85], [0.0, 8.29, 29.23], [1.94, 7.57, 29.22], [-0.14, 9.86, 30.46], [0.04, 7.2, 31.09], [1.92, 6.47, 31.0], [-1.94, 6.58, 6.98], [1.93, 2.02, 6.71], [1.94, 4.82, 7.43], [1.94, 3.24, 8.54], [-1.94, 7.63, 8.65], [1.94, 4.66, 10.04], [1.94, 1.99, 10.45], [-1.93, 6.5, 10.65], [1.94, 3.75, 11.86], [-1.94, 8.28, 12.0], [-1.94, 5.6, 12.47], [-1.94, 7.14, 13.81], [1.94, 2.69, 13.81], [-1.94, 5.6, 15.15], [-1.94, 8.28, 15.62], [1.94, 3.75, 15.76], [-1.94, 6.49, 16.99], [1.94, 1.96, 17.13], [1.94, 4.64, 17.6], [1.94, 3.1, 18.95], [-1.94, 7.55, 18.95], [1.94, 4.64, 20.29], [1.94, 1.96, 20.76], [-1.94, 6.49, 20.9], [1.94, 3.75, 22.13], [-1.94, 8.28, 22.27], [-1.94, 5.6, 22.74], [-1.94, 7.14, 24.08], [1.94, 2.69, 24.08], [-1.94, 5.6, 25.43], [-1.94, 8.28, 25.89], [1.94, 3.75, 26.03], [-1.94, 6.51, 27.25], [1.94, 1.97, 27.42], [1.94, 4.64, 27.86], [1.96, 3.14, 29.27], [-1.91, 7.55, 29.22], [1.93, 4.69, 30.5], [1.95, 1.88, 30.94], [-1.88, 6.53, 31.05], [-0.0, 1.46, 6.98], [-1.94, 2.02, 6.71], [-1.94, 4.82, 7.43], [-1.94, 3.24, 8.54], [-0.0, 2.51, 8.65], [-1.94, 4.66, 10.04], [-1.94, 1.99, 10.45], [0.0, 1.38, 10.65], [-1.94, 3.75, 11.86], [0.0, 3.16, 12.0], [0.0, 0.48, 12.47], [0.0, 2.02, 13.81], [-1.94, 2.69, 13.81], [0.0, 0.48, 15.15], [0.0, 3.16, 15.62], [-1.94, 3.75, 15.76], [0.0, 1.37, 16.99], [-1.94, 1.96, 17.13], [-1.94, 4.64, 17.6], [-1.94, 3.1, 18.95], [0.0, 2.43, 18.95], [-1.94, 4.64, 20.29], [-1.94, 1.96, 20.76], [0.0, 1.37, 20.9], [-1.94, 3.75, 22.13], [0.0, 3.16, 22.27], [0.0, 0.48, 22.74], [0.0, 2.02, 24.08], [-1.94, 2.69, 24.08], [0.0, 0.48, 25.43], [0.0, 3.16, 25.89], [-1.94, 3.75, 26.03], [-0.01, 1.39, 27.24], [-1.94, 1.98, 27.42], [-1.95, 4.66, 27.88], [-1.95, 3.21, 29.3], [-0.02, 2.46, 29.22], [-1.83, 4.72, 30.62], [-1.97, 1.99, 31.03], [-0.05, 1.4, 30.96], [0.79, 0.85, 46.45], [4.2, 5.2, 47.03], [0.09, 8.44, 46.01], [2.06, 6.39, 45.96], [-3.08, 4.13, 46.26], [-2.45, 6.78, 45.86], [-0.39, 5.04, 45.85], [1.24, 3.16, 45.26], [-1.33, 2.35, 45.11], [-5.56, 5.43, 43.86], [3.62, 4.31, 44.59], [-0.61, 7.08, 43.96], [1.24, 5.27, 43.43], [1.92, 8.12, 43.76], [-1.81, 4.78, 43.45], [-3.21, 7.27, 43.12], [3.72, 6.32, 42.66], [0.02, 2.86, 42.59], [-0.34, 8.61, 41.88], [-3.95, 5.1, 41.88], [2.8, 4.16, 41.34], [1.58, 6.77, 40.96], [-2.15, 3.52, 40.84], [-1.63, 6.33, 40.85], [0.32, 4.48, 40.53], [1.45, 1.92, 40.14], [4.59, 6.02, 40.06], [1.04, 9.32, 39.54], [-1.46, 8.46, 39.32], [0.17, 6.52, 38.5], [2.17, 4.57, 38.5], [2.81, 7.37, 38.41], [-2.36, 5.05, 38.33], [-0.35, 3.09, 38.33], [-4.56, 6.24, 37.52], [4.6, 5.37, 37.32], [1.02, 8.68, 36.75], [-1.78, 7.7, 36.76], [-0.55, 5.35, 36.24], [1.4, 3.27, 35.96], [2.11, 6.1, 36.05], [-1.62, 2.88, 35.73], [-3.07, 5.46, 35.42], [3.67, 4.32, 34.81], [0.03, 0.59, 34.86], [-1.47, 7.07, 33.83], [1.74, 8.32, 34.25], [-4.0, 6.35, 32.95], [0.94, 5.82, 33.54], [3.73, 6.59, 33.15], [-2.14, 4.38, 32.87], [0.13, 3.17, 33.57], [0.03, 9.06, 32.43], [2.81, 4.04, 32.42]], "largest_force_eV_per_A": 0.044}, "notes_on_the_results": {"warnings": ["The joined cell has rearranged, moving an atom of Pd in Pd₂₀Te₇ by 1.9 Å, and another search could end elsewhere."]}, "run_times": ["structure search with the learned potential PET-MAD and D3 (174 atoms): 393 s on 16 vCPUs (Intel Xeon).", "r²SCAN+rVV10 potentials and edges of a bulk crystal in our DFT code (16 atoms): 6 s on 16 vCPUs (AMD EPYC).", "HSE06 band edges of a bulk crystal in our DFT code (16 atoms): 13 s on 16 vCPUs (AMD EPYC).", "r²SCAN+rVV10 relaxation of a slab in our DFT code, 7 runs (54 to 174 atoms): 75 to 407 s each on 16 vCPUs (Intel Xeon).", "r²SCAN+rVV10 single point of a slab in our DFT code, 7 runs (54 to 174 atoms): 69 to 1,010 s each on 16 vCPUs (AMD EPYC, Intel Xeon)."]}